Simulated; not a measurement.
{"formula": "Fr2ReCl6", "space_group": "Fm-3m", "property": "magnetic ground state among collinear orders", "method": {"name": "r²SCAN+rVV10", "program": "dft", "known_error": "On insulators without a U in our tests, it told rightly whether a magnet has a net moment or is an antiferromagnet in 124 of 135, missed measured ordered moments by 0.4 μB on average, and gave an order to 9 of 22 that really have none."}, "notes": ["The moments are spins alone, and a site's is that within a sphere whose radius is about 0.4 of its atom's shortest bond. That holds only a third to three quarters of a 4d or 5d ion's spin.", "The values with spin–orbit coupling rest on a further run, with no atom moved and the spins started along c. All the others leave it out.", "Nearly all the compounds of Fr from which the hull is built are copies of like elements' compounds, so a missing competing phase is likelier than usual.", "Without a U, the gap in r²SCAN+rVV10 of a compound with moments on an open d shell can be several times too narrow.", "With spin–orbit coupling a gap in r²SCAN+rVV10 is usually too narrow, so it needn't be nearer the real one than the gap without.", "The magnetic orders were compared without spin–orbit coupling, which is strong on Re, and can change which is lowest."], "caution": "Some of these results are doubtful; see the notes after them.", "values": {"magnetic_order": "antiferromagnetic", "kind_of_order_is_decided_in_this_method": true, "net_moment_μB_per_formula_unit": 0.0, "site_moments_μB": {"Re": [1.83, -1.83], "Cl": [0.05, -0.05]}, "with_spin_orbit": {"sizes_of_spin_moments_μB": {"Re": 1.79}}, "without_it_on_the_same_k_points": {"sizes_of_spin_moments_μB": {"Re": 1.83}}, "list_of_orders": [{"order": "the ground state's order (spins opposed in 2/3 of the Re–Re pairs at 7.30 Å)", "energy_meV_per_magnetic_atom": -6.1}, {"order": "spins opposed in half of the Re–Re pairs at 7.30 Å", "energy_meV_per_magnetic_atom": -4.6}, {"order": "parallel spins", "energy_meV_per_magnetic_atom": 0}, {"order": "no moments", "energy_meV_per_magnetic_atom": 1490}]}, "structure": {"cell": {"a": 10.328}, "sites": [["Fr", "8c", 0.25, 0.25, 0.25], ["Re", "4a", 0, 0, 0], ["Cl", "24e", 0.2295, 0, 0]], "relaxed_in": "r²SCAN+rVV10", "starting_structure": "a guess, made by putting other elements into another crystal's structure, with its cell estimated from like compounds, by learned potentials and a fit to DFT's volumes"}, "ground_state": {"method": "r²SCAN+rVV10", "program": "dft", "energy_above_hull_meV_per_atom": 0}, "notes_on_the_results": {"notes": ["By their coarse meshes of k-points, the list's energies can be several meV off.", "Spins are opposed in 2/3 of the Re–Re pairs at 7.30 Å and in none at 10.33 Å. The spins form alternating (100) layers, 5.2 Å apart. With its spins parallel, the net moment is 3.00 μB per formula unit, which counts the spin outside the spheres too.", "This is the lowest state found from four collinear starts. The list's distances and energies, per Re, are from rougher runs with fewer k-points, on the structure relaxed from parallel spins. With the full k-points, and relaxed only where that promised a gain, this state lies 6.1 meV per Re below parallel spins. Relaxing this order promised next to no gain, so its structure is the one to which the parallel start relaxed. In the list, the state at +1490 is a metal."]}}